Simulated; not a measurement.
{"property": "how strain changes a point defect's energies", "host": "θ-Al2O3", "formula": "Al2O3", "defect": "F on a site of O paired with an interstitial H", "symbol": "F_O–H_i", "method": "Plane-wave PAW DFT, in a supercell of 190 sites with one k-point away from Γ, Gaussian smearing of 0.01 eV and no symmetry, at 0 K and without vibrations, dispersion or spin–orbit coupling. Each charge starts from its own lowest site, structure and spin, which a search of many sites, rebonded shapes and random moves had found in r²SCAN and HSE06, without strain and with an older build. HSE06 relaxed the atoms to 0.005 eV/Å without strain, and to 0.01 at each strain of the series. DD-r²SCAN and r²SCAN each moved the atoms again, without strain. Each method has its own lattice and elastic constants, and its cutoff's middle is 510 eV in HSE06, 570 eV in DD-r²SCAN and 570 eV in r²SCAN. DD-r²SCAN is a dielectric-dependent global hybrid on r²SCAN, whose 33.2% of exact exchange is the inverse of r²SCAN's optical permittivity. Each relaxed cell was searched for lower electronic states. A strained one starts from the unstrained structure and magnetic order, so another form may come lower under strain. Dipoles come from the stress less the perfect supercell's, averaged over the defect's own symmetry. Charged formation energies have Kumagai and Oba's correction, with r²SCAN's static permittivity and its slope in the strain. Their dipoles take the band edge's own slope, in place of the program's estimated offset.", "known_error": "Against measurements, and as a share of their mean size, HSE06 missed the volumes of 12 dopants in Si, Ge, GaAs and diamond by 20% on average, the pressure shifts of 16 levels in Si, Ge, GaAs and InP by 19%, and the traceless dipoles of 6 defects in Si and diamond by 26%, with every clear sign right. Most of those levels' shifts are largely the band's own. No other host was checked, and so no oxide or nitride.", "definitions": "Strain and stress are positive in tension. The conventional cell's a lies along x and its b in the plane of x and y, and tensors are listed as xx, yy, zz, yz, xz and xy. The elastic dipole is minus the formation energy's slope in the strain, with the atoms' chemical potentials fixed. The relaxation volume is that energy's slope in the pressure, where 1 Å³ is 6.24 meV/GPa. It's the crystal's change of volume at a fixed number of sites. An atom's listed neighbours are only its nearest, and may leave out bonds that are over about a tenth longer. A charged defect's values depend on where its electrons go, and have the Fermi level tied to the valence band's top unless they name the conduction band. Where a strain splits either edge, dipoles and slopes take its mean, while the series takes the highest valence state and the lowest conduction one. Under biaxial strain the crystal is a film on the named plane with a free face, and under uniaxial stress a bar along the named direction with free sides, both by linear elasticity. The values hold only for the printed form and its copies under the host's symmetry. Any form on an unlike site or along an unlike bond wasn't strained, though it can lie close in energy and have slopes of the other sign.", "notes": ["At the charge +2: In the search this pair lay above its separated parts at every Fermi level, so it isn't bound, and would last only while they can't move.", "At a biaxial strain of +2% in HSE06, the charge -2 may have changed its form, as an atom moved 0.42 Å."], "host_crystal": {"space_group": "C2/m", "a_b_c_Å": {"HSE06": [11.802, 2.908, 5.615], "DD-r²SCAN": [11.706, 2.886, 5.578], "r²SCAN": [11.809, 2.91, 5.621]}, "β_in_HSE06_degrees": 104.1, "volume_per_atom_Å3": {"HSE06": 9.35, "DD-r²SCAN": 9.14, "r²SCAN": 9.37}, "bulk_modulus_GPa": {"HSE06": 203, "DD-r²SCAN": 219, "r²SCAN": 203}, "elastic_constants_in_HSE06_GPa": {"C11": 295, "C12": 123, "C13": 148, "C15": -30, "C22": 427, "C23": 72, "C25": 16, "C33": 443, "C35": 16, "C44": 81, "C46": 23, "C55": 112, "C66": 132}, "band_gap_eV": {"HSE06": 6.6, "DD-r²SCAN": 8.9, "r²SCAN": 5.57}, "gap_under_pressure_meV_per_GPa": {"HSE06": 45.4, "DD-r²SCAN": 45.2, "r²SCAN": 44.9}, "dipole_to_add_per_unit_charge_for_the_conduction_band_in_HSE06_eV": [8.7, 9.1, 10.5, 0.0, -1.7, 0.0]}, "states": [{"charge": 2, "net_spin_μB": 0, "structure_in_HSE06": {"point_group_within_0.1_Å": "1", "in_words": "One H lies between the sites, with 1 O at 0.97 Å. One F has 1 Al at 1.81 Å and 2 Al at 2.10 to 2.16 Å, and lies 0.15 Å from a site of O, which in the perfect crystal has 3 neighbours at a mean 1.83 Å.", "nearest_atoms_Å": ["H -0.69 0.86 0.37", "F 0.70 -0.86 -0.38", "O -1.61 0.60 0.54", "Al 1.21 -0.90 1.37", "Al 1.08 0.66 -1.77", "Al 1.07 -2.47 -1.78"]}, "Bader_charges_and_volumes_in_HSE06": "H +0.60 e and 1.5 Å³; F -0.94 e and 12.1 Å³; the perfect host's Al +2.58 e and 3.3 Å³; the perfect host's O -1.72 e and 13.4 Å³", "elastic_dipole_eV": {"HSE06": [4.3, 8.2, 5.4, 0.9, 4.2, -1.2], "DD-r²SCAN": [4.7, 8.4, 4.9, 1.0, 4.5, -1.2], "r²SCAN": [4.0, 7.9, 5.2, 1.0, 4.0, -1.2]}, "relaxation_volume_Å3": {"HSE06": 4.7, "DD-r²SCAN": 4.4, "r²SCAN": 4.4}, "relaxation_volume_with_the_Fermi_level_at_the_conduction_band_Å3": {"HSE06": 19.2, "DD-r²SCAN": 18.9, "r²SCAN": 18.8}, "slopes_of_the_formation_energy": {"meV_per_%_of_biaxial_strain": {"(0 0 1)": {"HSE06": -107, "DD-r²SCAN": -115, "r²SCAN": -101}}, "meV_per_%_of_strain_under_uniaxial_stress": {"[1 0 0]": {"HSE06": -21, "DD-r²SCAN": -27, "r²SCAN": -18}}}}, {"charge": 0, "net_spin_μB": 0, "structure_in_HSE06": {"point_group_within_0.1_Å": "1", "in_words": "One H lies between the sites, with 2 Al at 1.60 to 1.69 Å. One F has 2 Al at 1.86 to 1.93 Å, 1 Al at 2.11 Å and 1 H at 2.12 Å, and lies 0.18 Å from a site of O, which in the perfect crystal has 3 neighbours at a mean 1.83 Å.", "nearest_atoms_Å": ["H -0.32 -0.76 0.67", "F 0.32 0.76 -0.67", "Al 0.60 0.44 1.21", "Al 0.57 -2.14 1.05", "Al 0.60 2.17 -1.86", "Al 0.58 -0.96 -1.87"]}, "Bader_charges_and_volumes_in_HSE06": "H -0.78 e and 6.1 Å³; F -0.95 e and 11.4 Å³", "elastic_dipole_eV": {"HSE06": [8.9, 2.9, 10.8, 0.7, -1.8, 0.1], "DD-r²SCAN": [9.4, 3.0, 11.0, 0.7, -1.9, 0.2], "r²SCAN": [8.9, 2.8, 10.7, 0.7, -1.8, 0.1]}, "relaxation_volume_Å3": {"HSE06": 5.9, "DD-r²SCAN": 5.7, "r²SCAN": 5.9}, "slopes_of_the_formation_energy": {"meV_per_%_of_biaxial_strain": {"(0 0 1)": {"HSE06": -61, "DD-r²SCAN": -65, "r²SCAN": -61}}, "meV_per_%_of_strain_under_uniaxial_stress": {"[1 0 0]": {"HSE06": -43, "DD-r²SCAN": -46, "r²SCAN": -43}}}}, {"charge": -2, "net_spin_μB": 0, "structure_in_HSE06": {"point_group_within_0.1_Å": "1", "in_words": "One F lies between the sites, with 2 Al at 1.78 to 1.85 Å and 1 H at 2.12 Å. One H lies between the sites, with 2 Al at 1.65 to 1.66 Å. One O has 3 Al at 1.78 to 1.85 Å, and lies 0.51 Å from a site of O, which in the perfect crystal has 3 neighbours at a mean 1.83 Å. A site of O, which in the perfect crystal has 3 neighbours at a mean 1.83 Å, is empty, with 1 Al at 1.55 Å, 1 Al at 1.71 Å and 1 Al at 2.00 Å from its middle.", "nearest_atoms_Å": ["O -1.57 -0.76 0.76", "F 0.68 -0.66 0.48", "H -0.43 0.70 -0.71", "Al 1.71 0.71 0.97", "Al -1.40 2.01 -1.02", "Al -1.44 -0.58 -1.00", "Al 1.65 2.09 -1.50", "Al -1.47 -2.21 1.83", "Al 1.69 -2.07 1.10", "Al -1.44 0.74 1.83", "Al 1.69 -0.85 -1.74"]}, "elastic_dipole_eV": {"HSE06": [16.2, 11.2, 13.9, 4.1, -6.9, -0.7], "DD-r²SCAN": [16.9, 11.3, 14.6, 4.4, -7.5, -0.8], "r²SCAN": [16.9, 11.3, 14.0, 4.1, -6.7, -0.7]}, "relaxation_volume_Å3": {"HSE06": 10.9, "DD-r²SCAN": 10.5, "r²SCAN": 11.2}, "relaxation_volume_with_the_Fermi_level_at_the_conduction_band_Å3": {"HSE06": -3.7, "DD-r²SCAN": -4.0, "r²SCAN": -3.2}, "slopes_of_the_formation_energy": {"meV_per_%_of_biaxial_strain": {"(0 0 1)": {"HSE06": -190, "DD-r²SCAN": -193, "r²SCAN": -199}}, "meV_per_%_of_strain_under_uniaxial_stress": {"[1 0 0]": {"HSE06": -67, "DD-r²SCAN": -70, "r²SCAN": -75}}}}], "levels": [{"transition": "(+2/0)", "above_the_valence_band_eV": {"HSE06": 3.65, "DD-r²SCAN": 4.81, "r²SCAN": 2.75}, "growth_of_its_distance_from_the_valence_band_meV_per_GPa": {"HSE06": 4, "DD-r²SCAN": 4, "r²SCAN": 5}, "growth_of_its_distance_from_the_conduction_band_meV_per_GPa": {"HSE06": 42, "DD-r²SCAN": 41, "r²SCAN": 40}}, {"transition": "(0/-2)", "notes": ["In r²SCAN it lies outside the gap."], "above_the_valence_band_eV": {"HSE06": 6.55, "DD-r²SCAN": 7.92, "r²SCAN": 5.74}, "growth_of_its_distance_from_the_valence_band_meV_per_GPa": {"HSE06": 15, "DD-r²SCAN": 15, "r²SCAN": 17}, "growth_of_its_distance_from_the_conduction_band_meV_per_GPa": {"HSE06": 30, "DD-r²SCAN": 30, "r²SCAN": 28}}], "agreement_of_the_methods": "Each of the defect's volumes and slopes has 3 methods. Of the 15 that aren't close to zero, they agree on every sign, and their range is a median 7% of the largest size. They agree on the order of the charges' volumes.", "series_in_HSE06": {"hydrostatic_pressure": {"volume_change_%": [-1.5, 0.0, 1.5], "pressure_GPa": [3.14, 0.0, -2.96], "band_gap_eV": [6.74, 6.601, 6.464], "charge_+2": {"change_in_formation_energy_meV": [89, 0, -93], "the_same_at_the_conduction_band_meV": [368, 0, -366], "mean_distance_from_H_to_its_1_nearest_O_Å": [0.976, 0.973, 0.97], "mean_distance_from_F_to_its_1_nearest_Al_Å": [1.81, 1.813, 1.817]}, "charge_0": {"change_in_formation_energy_meV": [115, 0, -111], "mean_distance_from_H_to_its_2_nearest_Al_Å": [1.64, 1.647, 1.655], "mean_distance_from_F_to_its_2_nearest_Al_Å": [1.887, 1.896, 1.905]}, "charge_-2": {"change_in_formation_energy_meV": [204, 0, -206], "mean_distance_from_F_to_its_2_nearest_Al_Å": [1.813, 1.814, 1.815], "mean_distance_from_H_to_its_2_nearest_Al_Å": [1.65, 1.655, 1.66]}, "(+2/0)_above_the_valence_band_eV": [3.662, 3.649, 3.64], "(0/-2)_above_the_valence_band_eV": [6.591, 6.546, 6.499], "notes": ["At +1.5%, (0/-2) lies in the conduction band, so the charge -2 isn't stable in the gap there, though the supercell holds it."]}, "biaxial_strain_on_(0 0 1)": {"strain_%": [-2.0, -1.0, 0.0, 1.0, 2.0], "stress_GPa": [-8.42, -4.26, 0.0, 4.25, 8.42], "volume_change_per_unit_strain": 1.5, "band_gap_eV": [6.832, 6.719, 6.601, 6.475, 6.341], "rise_of_the_valence_top_beyond_its_mean_slope_meV": [-4, 0, 0, 0, -1], "charge_+2": {"change_in_formation_energy_meV": [219, 110, 0, -108, -214], "the_same_at_the_conduction_band_meV": [682, 347, 0, -359, -733], "mean_distance_from_H_to_its_1_nearest_O_Å": [0.981, 0.977, 0.973, 0.969, 0.967], "mean_distance_from_F_to_its_1_nearest_Al_Å": [1.817, 1.816, 1.813, 1.811, 1.808]}, "charge_0": {"change_in_formation_energy_meV": [138, 64, 0, -59, -119], "mean_distance_from_H_to_its_2_nearest_Al_Å": [1.624, 1.636, 1.647, 1.659, 1.672], "mean_distance_from_F_to_its_2_nearest_Al_Å": [1.909, 1.905, 1.896, 1.885, 1.874]}, "charge_-2": {"change_in_formation_energy_meV": [383, 186, 0, -192, -414], "mean_distance_from_F_to_its_2_nearest_Al_Å": [1.797, 1.803, 1.814, 1.832, 1.916], "mean_distance_from_H_to_its_2_nearest_Al_Å": [1.638, 1.647, 1.655, 1.662, 1.665]}, "(+2/0)_above_the_valence_band_eV": [3.609, 3.626, 3.649, 3.674, 3.697], "(0/-2)_above_the_valence_band_eV": [6.668, 6.607, 6.546, 6.48, 6.398], "notes": ["At +1% and +2%, (0/-2) lies in the conduction band, so the charge -2 isn't stable in the gap there, though the supercell holds it."]}, "uniaxial_stress_along_[1 0 0]": {"strain_%": [-1.0, 0.0, 1.0], "stress_GPa": [-2.06, 0.0, 2.1], "volume_change_per_unit_strain": 0.44, "band_gap_eV": [6.627, 6.601, 6.574], "charge_+2": {"change_in_formation_energy_meV": [20, 0, -21], "the_same_at_the_conduction_band_meV": [73, 0, -74], "mean_distance_from_H_to_its_1_nearest_O_Å": [0.974, 0.973, 0.972], "mean_distance_from_F_to_its_1_nearest_Al_Å": [1.81, 1.813, 1.817]}, "charge_0": {"change_in_formation_energy_meV": [46, 0, -40], "mean_distance_from_H_to_its_2_nearest_Al_Å": [1.65, 1.647, 1.645], "mean_distance_from_F_to_its_2_nearest_Al_Å": [1.894, 1.896, 1.898]}, "charge_-2": {"change_in_formation_energy_meV": [66, 0, -61], "mean_distance_from_F_to_its_2_nearest_Al_Å": [1.817, 1.814, 1.812], "mean_distance_from_H_to_its_2_nearest_Al_Å": [1.656, 1.655, 1.654]}, "(+2/0)_above_the_valence_band_eV": [3.663, 3.649, 3.64], "(0/-2)_above_the_valence_band_eV": [6.556, 6.546, 6.535]}}, "run_times": ["HSE06 relaxation and search for lower states of the perfect supercell, in the DFT code (190 atoms): 25 s on one H200.", "HSE06 relaxation and search for lower states, in the DFT code, 3 runs (191 atoms): 25 to 28 s each on one H200.", "HSE06 relaxations and searches for lower states under strain of the perfect supercell, in the DFT code, 3 runs (190 atoms): 43 to 73 s each on one H200.", "HSE06 relaxations and searches for lower states under strain, in the DFT code, 3 runs (191 atoms): 142 to 206 s each on one H200.", "DD-r²SCAN relaxation and search for lower states of the perfect supercell, in the DFT code (190 atoms): 34 s on one H200.", "DD-r²SCAN relaxation and search for lower states, in the DFT code, 3 runs (191 atoms): 37 to 40 s each on one H200.", "r²SCAN relaxation and search for lower states of the perfect supercell, in the DFT code (190 atoms): 121 s on 8 vCPUs (AMD EPYC).", "r²SCAN relaxation and search for lower states, in the DFT code, 3 runs (191 atoms): 218 to 535 s each on 8 vCPUs (Intel Xeon)."]}